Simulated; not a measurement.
{"property": "binding of a point defect to a dislocation", "host": "Cu", "host_structure": "fcc", "dislocation": "1/2⟨110⟩ 60° dislocation", "burgers_vector": "1/2⟨110⟩, 2.52 Å long", "line": "⟨110⟩", "glide_plane": "{111}", "defect": "interstitial He", "series": ["Interstitials at the 1/2⟨110⟩ 60° dislocation in Cu, by defect", "Interstitial He at the dislocations of Cu, by dislocation", "Interstitial He at the 1/2⟨110⟩ 60° dislocation in fcc elements, by host"], "definition": "The defect's energy in the perfect crystal less that at its best place found at the core, each over the same cell without it, so that a positive value means attraction. The defect is defined by the atoms added and removed, and may take any shape.", "cell": "A periodic cell of 630 atoms, 7.6 Å long along the line, has two straight dislocations of opposite sign. Each lies 22 Å from the nearest other, and the cell was strained to cancel its mean normal stresses across the line, which leaves shear stresses of up to 0.9 GPa. Like dislocations repeat every 38 Å on a glide plane, which makes a split or spread core narrower than a lone one. One dislocation takes the defect.", "method": "Plane-wave PAW DFT in our DFT code, at 0 K, with no vibrations or spin–orbit coupling. Every run has a cutoff of 330 eV (the middle of its fade, and below the program's default for many elements), with our DFT code's larger frozen core for Cu, and Gaussian smearing of 0.25 eV. PBEsol relaxed the structures, at its own lattice. The values in r²SCAN and RPBE are single points on those, scaled to each one's own volume. Each supercell's energy follows our DFT code's search for lower electronic states, magnetic ones included. The reference is a perfect supercell of 243 atoms with the same length along the line. Forces are under 0.02 eV/Å, with the atoms over 10 Å across the line from the defect held, on a 1×1×2 k-mesh that is shifted by a quarter step. Half-shifted meshes of 2×3×8 and 3×3×8 in the two cells, run from the same moments with no new search, change PBEsol's binding by -0.04 eV, which is added to each method's value. They also decide between places within 0.08 eV.", "search": "At the core the learned potential PET-MAD made 72 relaxations, from unlike hollows and other places and from random leaps. DFT relaxed 4 structures: the lowest of those. The perfect crystal was searched likewise, with 4 in DFT.", "known_errors": "This kind of calculation narrowly missed its check against measurements. r²SCAN gave 9 of 13 bindings within a factor of 1.5 (median error 18%), while H in Al, N in Fe, O in Ta and Ag in Al were 36 to 70% too weak. Differences between like cases had 13 of 16 signs right, but a median error of 53%, where 50% was allowed. That covers only the hosts Al, Fe, Ni, Cu, Ag, Ta and W. In a test with embedded-atom potentials, this cell bound a vacancy 15% more strongly in Al and 26% more strongly in Cu than a cell over twice as wide. In 5 DFT repeats, a line at least half as long again changed the binding by 0.015 eV (3%) on average. In 11 random cases, a search twice as wide and from another seed changed none by over 0.03 eV (3%). On nine bindings in Al, Cu, Mo and W, eight of them in smaller cells, r²SCAN in VASP differed by 0.012 eV (2%) on average, and by at most 0.035 eV (9%). On 27 in Al, Nb and Ta it differed by 0.029 eV (4%) on average, and most for Fe, whose moments differed too: by 0.12 eV (14%) in Ta, and by 0.23 eV in Nb, where our DFT code found no binding. In 58 tests of r²SCAN, PBEsol and RPBE on small cells, these settings gave forces within 0.5% of those at 600 eV with the default cores.", "binding_energy_eV": {"PBEsol": 0.9, "r²SCAN": 0.91, "RPBE": 0.88}, "agreement": "All find attraction. They span 0.03 eV, or 3% of their mean size.", "by_place": {"about": "PBEsol's binding at each unlike place that it relaxed, on the relaxations' mesh, plus the finer meshes' change of the best place's binding. So the other rows can be 0.1 eV off.", "columns": ["x from the core's middle (Å)", "y", "the clean site's volume (% over the crystal's)", "nearest atoms", "binding (eV)"], "rows": [[-2.2, 1.3, 3.7, "4 Cu at 1.78–2.22 Å", 0.9], [-4.4, 1.3, 3.8, "3 Cu at 1.82–2.23 Å", 0.87]]}, "structures_in_PBEsol": {"about": "Of the main states. Atoms are given in Å from the guest, with z along the line, and at the core y normal to {111}. The crystal's nearest neighbours are 2.52 Å apart. An interstitial's clean site is the six nearest atoms of the clean cell. A Löwdin charge depends on its basis, and suits only a comparison of the two places.", "clean_core": {"atoms_unlike_the_crystal's_by_common_neighbour_analysis_in_2.52_ang_of_line": {"hcp": 6, "other": 5}}, "at_the_core": {"ang_from_the_core's_middle": 2.5, "side": "away from the extra half-plane (stretched)", "clean_site's_Voronoi_volume_percent_over_the_crystal's": 3.7, "nearest_atoms": "4 Cu at 1.78–2.22 Å", "host_atoms_that_moved_over_0.3_bonds": 0, "Lowdin_charge_e": 0.06, "moment_added_to_the_cell_muB": 0.0, "atoms": ["He 0.00 0.00 0.00", "Cu -1.74 -0.12 0.37", "Cu 1.61 -0.09 -1.07", "Cu 0.48 2.08 0.46", "Cu 1.47 -0.05 1.66", "Cu 0.95 -2.22 0.23", "Cu -1.25 -0.07 -2.24", "Cu -1.16 -2.20 -0.99", "Cu 0.40 1.93 -2.08", "Cu -1.14 -2.20 1.50", "Cu -1.91 2.01 -0.88", "Cu -1.12 -0.06 2.80", "Cu -1.90 2.01 1.66", "Cu 0.90 -2.17 -2.26", "Cu 2.75 2.02 -0.77", "Cu 0.40 1.95 2.93", "Cu 0.90 -2.16 2.75", "Cu 1.18 -0.07 -3.46", "Cu 3.66 -0.01 0.36"]}, "in_the_perfect_crystal": {"nearest_atoms": "4 Cu at 1.80–1.88 Å", "host_atoms_that_moved_over_0.3_bonds": 0, "Lowdin_charge_e": 0.08, "moment_added_to_the_cell_muB": 0.0, "atoms": ["He 0.00 0.00 0.00", "Cu 0.13 1.79 0.00", "Cu -1.64 -0.73 0.01", "Cu 0.98 -0.71 -1.43", "Cu 0.98 -0.71 1.44", "Cu -2.08 1.46 -1.26", "Cu -2.08 1.46 1.26", "Cu 0.11 1.46 -2.51", "Cu 0.10 1.46 2.52", "Cu -1.35 -0.60 -2.51", "Cu -1.35 -0.60 2.52", "Cu 2.29 1.46 -1.26", "Cu 2.29 1.46 1.26", "Cu -0.62 -2.67 -1.25", "Cu -0.62 -2.67 1.27", "Cu 3.04 -0.60 0.00", "Cu 1.57 -2.68 0.01"]}}, "run_times": ["PBEsol relaxation of the host alone in the dipole's cell, with a search for lower electronic states, in our DFT code (630 atoms): 127 s on one H100.", "a search of a defect's sites and shapes, with the learned potential PET-MAD, 2 runs (243 to 630 atoms): 247 to 581 s each on 16 vCPUs (AMD EPYC).", "PBEsol relaxation of the defect in the dipole's cell, with a search for lower electronic states, in our DFT code, 4 runs (631 atoms): 118 to 128 s each on one H100.", "PBEsol single point of the host alone in the dipole's cell, on a finer mesh, in our DFT code (630 atoms): 132 s on one H100.", "PBEsol single point of the defect in the dipole's cell, on a finer mesh, in our DFT code, 2 runs (631 atoms): 241 to 277 s each on one H100.", "r²SCAN single point of the defect in the dipole's cell, with a search for lower electronic states, in our DFT code (631 atoms): 181 s on one H100.", "r²SCAN single point of the host alone in the dipole's cell, with a search for lower electronic states, in our DFT code (630 atoms): 168 s on one H200.", "RPBE single point of the defect in the dipole's cell, with a search for lower electronic states, in our DFT code (631 atoms): 110 s on one H100.", "RPBE single point of the host alone in the dipole's cell, with a search for lower electronic states, in our DFT code (630 atoms): 108 s on one H200.", "PBEsol relaxation of the host alone in the perfect supercell, with a search for lower electronic states, in our DFT code (243 atoms): 452 s on 16 vCPUs (AMD EPYC).", "PBEsol relaxation of the defect in the perfect supercell, with a search for lower electronic states, in our DFT code, 4 runs (244 atoms): 21 to 23 s each on one H100.", "PBEsol single point of the host alone in the perfect supercell, on a finer mesh, in our DFT code (243 atoms): 25 s on one H100.", "PBEsol single point of the defect in the perfect supercell, on a finer mesh, in our DFT code, 2 runs (244 atoms): 22 s each on one H100.", "r²SCAN single point of the defect in the perfect supercell, with a search for lower electronic states, in our DFT code (244 atoms): 28 s on one H100.", "r²SCAN single point of the host alone in the perfect supercell, with a search for lower electronic states, in our DFT code (243 atoms): 711 s on 16 vCPUs (AMD EPYC).", "RPBE single point of the defect in the perfect supercell, with a search for lower electronic states, in our DFT code (244 atoms): 19 s on one H100.", "RPBE single point of the host alone in the perfect supercell, with a search for lower electronic states, in our DFT code (243 atoms): 420 s on 16 vCPUs (AMD EPYC)."]}